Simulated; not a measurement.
{"formula": "La4Au9Al13", "space_group": "P-6m2", "property": "orbital make-up of the electronic states", "method": {"name": "r²SCAN, with Löwdin's projections of the states", "program": "our DFT code", "known_error": "In our tests on 61 crystals, our DFT code and VASP agreed within 0.05 eV on a centre and 1 point on a share nine times in ten, but another choice of orbitals often changes a share by 10 to 60% of itself, and typically moves a centre by 0.1 eV, or by 0.3 for an early metal's d and 0.7 for a metal's p."}, "notes": ["Our DFT code projects the states on free atoms' orbitals, made orthogonal by Löwdin's method, and our own script averages over energy, so counts and shares are approximate.", "A shell's centre is the mean energy of the middle 80% of its filled states, over all its element's atoms, and its marks are the means around their 10% and 90% points. Its count includes its share of the bonds, so a formally empty shell has one too.", "Energies are from the Fermi level, and states are counted down to −12 eV, or −17 for La 5d and Al 3p. A shell may have gaps between its marks, so its centre is a mean and needn't be a level. Weight in a distant band can pull a mark far out, and the centre too.", "Densities of states are of both spins, and are converged to about 5%, except beside narrow peaks and in dips. Those at the Fermi level are averaged over about 0.1 eV, so beside a steep edge they take in its tail.", "The rest of the states lies in shells that aren't named, such as most elements' outer s, or in no orbital, as between the atoms. Most metals' empty p shells aren't projected on, so their neighbours' counts and shares take in part of that weight.", "The d shell of La is wide enough to take in part of the neighbours' states, so its weight in the filled states and at the Fermi level can be too high.", "The f shell of La is empty in the free atom, so its count is mixed in from other states, and its weight in the filled states and at the Fermi level depends much on the projection.", "These states are calculated without spin–orbit coupling, which would split Au 5d."], "values": {"filled_shells": {"La 5d": {"electrons_per_atom": 2.3, "centre_eV": -2.46, "lower_mark_eV": -6.7, "upper_mark_eV": -0.3}, "La 4f": {"electrons_per_atom": 0.2, "centre_eV": -1.97, "lower_mark_eV": -5.9, "upper_mark_eV": -0.2}, "Au 5d": {"electrons_per_atom": 9.5, "centre_eV": -5.81, "lower_mark_eV": -6.9, "upper_mark_eV": -4.4}, "Al 3p": {"electrons_per_atom": 2.3, "centre_eV": -3.61, "lower_mark_eV": -7.9, "upper_mark_eV": -0.6}}, "states_at_the_fermi_level_per_eV_per_atom": 0.38, "mean_states_per_eV_per_atom_in_ranges_from_the_fermi_level": {"−1.5 to 0 eV": 0.43, "−0.3 to 0 eV": 0.34, "0 to 0.3 eV": 0.36, "0 to 1.5 eV": 0.29}, "shares_at_the_fermi_level_percent": {"Al 3p": 42, "La 5d": 30, "Au 5d": 8, "La 4f": 4, "the rest": 17}, "states_at_the_fermi_level_per_eV_per_atom_of_its_element": {"La 5d": 0.72, "La 4f": 0.1, "Au 5d": 0.086, "Al 3p": 0.31}}, "structure": {"cell": {"a": 11.726, "c": 4.287}, "sites": [["La", "1a", 0, 0, 0], ["La", "3k", 0.4627, 0.5373, 0.5], ["Au", "3j", 0.2077, 0.7923, 0], ["Au", "3j", 0.5816, 0.4184, 0], ["Au", "3k", 0.8753, 0.1247, 0.5], ["Al", "1c", "1/3", "2/3", 0], ["Al", "3k", 0.1346, 0.8654, 0.5], ["Al", "3k", 0.7486, 0.2514, 0.5], ["Al", "6l", 0.3232, 0.0432, 0]], "relaxed_in": "r²SCAN", "starting_structure": "a guess, made by putting other elements into another crystal's structure, and relaxing or resizing it with learned potentials"}, "ground_state": {"method": "r²SCAN", "program": "our DFT code", "energy_above_hull_meV_per_atom": 0, "magnetic_order": "none"}, "notes_on_the_results": {"notes": ["Within 1.5 eV of the Fermi level the density of states, per eV and atom and averaged over about 0.1 eV, is highest (0.54) at the lower end of that range. Within 1.5 eV of the Fermi level it is lowest (0.18) at +1.30 eV."]}, "run_times": {"this_property": ["Our DFT code, r²SCAN single point with density of states (26 atoms, 128 k-points, 735-point k-mesh for the density of states): 95 s on 16 vCPUs (AMD EPYC)."]}}